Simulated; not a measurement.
{"reaction": "HfF4 + SiH3N(CH3)2 → Hf(N(CH3)2)F3 + SiH3F", "what": "Exchange of ligands in the gas: F on Hf changes places with N(CH3)2 on the Si of SiH3N(CH3)2.", "about": "One reaction of two uncharged molecules in the gas. The first is a precursor for atomic layer or chemical vapour deposition, a fragment of one or the product of its earlier exchanges, and the other a co-reactant, etchant, by-product or radical that it may meet. Such reactions run where doses overlap, and are only analogues of those on a surface. The reaction was listed by rule, so the same pair may react faster in another way, and its molecules may never have been made. Each is taken as a monomer, though some, such as BH3 and many of Al's, dimerise. Formulas show which atoms are joined, and no multiple bonds.", "method": {"program": "PySCF 2.15.1, in Gaussian basis sets with density fitting. Elements beyond Kr have scalar-relativistic core potentials, and lighter ones no relativity.", "search": "The learned potential OrbMol-v2 searched each molecule's shapes, conformers and spins. It sought the path from random guesses with the bonds half made, and by drawing the free molecules together, and followed each saddle down on both sides. Isomers of one complex are taken to interconvert freely.", "structures": "The lowest few forms of each molecule and the lowest path's saddles were relaxed in ωB97X-D3(BJ), in def2-TZVP with def2-SVP on C and H. So were that path's intermediates, and the reactants' complex and the deepest one where the potential binds them by over 34 kJ/mol, in one whole spin. That functional also gave the harmonic vibrations (by finite differences), the dipoles, the Mayer bond orders and the Hirshfeld charges, whose free atoms are spherical, spin-restricted Hartree–Fock ones.", "energies": "Single points on those structures in def2-TZVPD, with no counterpoise correction. ωB97M-V is the main method, and each molecule has the spin that is lowest in it. Open shells are unrestricted, and so is a singlet saddle, pair's complex or molecule with a partly filled d shell, where ωB97X-D3(BJ) finds that lower. Those states were tested for stability only in that functional, from which the others start. The d⁰ molecules of Cr, Ru and Os were tested too, unless a doubt says otherwise, but are taken as open shells only where all four functionals prefer that by 8 kJ/mol or more, since exact exchange favours it. Other singlet molecules are restricted and untested. r²SCAN has no exact exchange, and usually puts barriers too low. Spin–orbit coupling is left out, but for the levels of free O, OH and halogen atoms, which are from separate first-order PBE0 runs in our DFT code.", "CCSD(T)": "On restricted Hartree–Fock orbitals with a frozen core, in def2-TZVPP, plus MP2's change on going to def2-QZVPP. It isn't extrapolated to a complete basis. Transition metals' outer s and p shells, and the d shells of Ga to Br and In to I, are correlated in these valence bases with no counterpoise correction, which overbinds their saddles and complexes (by up to 26 kJ/mol, or 39%, in a few tests in MP2).", "thermal_terms": "Ideal gases at 1 bar, of rigid rotors with unscaled harmonic vibrations, each in one conformer. The entropy of modes under about 100 cm⁻¹ is damped by Grimme's formula. All the methods share these terms.", "rates": "Transition-state theory from the free reactants over each saddle, with Eckart's tunnelling. That is in series with their meeting, as hard spheres 5 Å across, and with the products' parting, by detailed balance with such a meeting (or for a single product, with its falling apart at kT/h). They're forward rates, in the limit of high pressure, with any complex in a steady state. An error of 10 kJ/mol changes one eightfold at 300 °C. The shared entropies' error can be tenfold too, and isn't in the spread."}, "known_errors": ["Against measurements on small molecules, ωB97M-V missed three of our five marks. Its reaction enthalpies are off by 7 kJ/mol on average (8%) in 27 cases with no transition metal, which passed, and by 20 (24%) in 14 with one, which missed. Its 16 rates of abstraction are off threefold on average, which passed. Its 12 other rates are off twentyfold, and their changes between like cases by 106%, which missed. The worst are its only two of transition metals: Ti(NMe2)4 with NH3 is ten million times too slow, for no known reason, and Fe(CO)4 with H2, which changes spin, 20,000 times too fast. Its 20 activation energies are off by 7 kJ/mol (42%), which missed. In that order CCSD(T), which lacks that Ti case, is off by 6%, 16%, elevenfold, eightfold and 21%. Four more cases have no calculated rate. Nearly all the rates are of silanes and germanes, and none is of Mo, W, Ru, Rh or Ir, nor of an exchange between centres, a silylation, an addition to an oxo or a transfer of O.", "In 47 random cases with a rate, most of them small, a separate search from other random starts gave one over ten times higher in 1 (2%), by 300,000 times, and over ten times lower in 2.", "DFT refines only the potential's lowest saddle for a stage, unless that fails. "], "molecules": {"HfF4": {"spin": "singlet", "reacting_bonds": ["Hf–F 1.90 Å, order 0.98"], "charges_e": ["Hf +1.07"], "dipole_D": 0.01, "symmetry_number": 12}, "SiH3N(CH3)2": {"spin": "singlet", "reacting_bonds": ["Si–N 1.72 Å, order 1.11"], "charges_e": ["Si +0.34"], "dipole_D": 1.06, "symmetry_number": 1}, "Hf(N(CH3)2)F3": {"spin": "singlet", "reacting_bonds": ["Hf–N 2.00 Å, order 1.08"], "charges_e": ["Hf +0.93"], "dipole_D": 2.83, "symmetry_number": 1}, "SiH3F": {"spin": "singlet", "reacting_bonds": ["Si–F 1.61 Å, order 1.06"], "charges_e": ["Si +0.43"], "dipole_D": 1.32, "symmetry_number": 3}}, "reaction_enthalpy_at_298_K_kJ_mol": {"ωB97M-V": 25.4, "PW6B95-D3(BJ)": 21.6, "PBE0-D3(BJ)": 24.9, "r²SCAN-D4": 24.5, "CCSD(T)": 18.2, "range": "7.2 kJ/mol, 31% of their mean size", "signs": "agree"}, "of_which_zero_point_kJ_mol": -1.3, "reaction_entropy_at_298_K_J_mol_K": 6.7, "ωB97M-V_reaction_free_energy_at_1_bar_kJ_mol": {"100 °C": 23.5, "200 °C": 23.7, "300 °C": 24.0, "400 °C": 24.4}, "paths": [{"whole_spin": "singlet", "tries": 192, "path": "The lowest that one search found. A lower one may exist.", "another_search": "Those tries were in two searches, and the other's path is 3.1 powers of ten slower at 300 °C in ωB97M-V.", "stages": [{"no_barrier": "On the potential the free products can fall together into the reactants' complex with no barrier. ωB97X-D3(BJ) single points at 20 places on that approach, from +2 to -138 kJ/mol over those molecules in their lowest spins, show none over 4 kJ/mol, though one between two of them wouldn't show, and that functional and basis tend to bind more than ωB97M-V does."}], "lowest_complexes_found": [{"what": "the reactants' complex", "enthalpy_over_the_free_reactants_at_298_K_kJ_mol": {"ωB97M-V": -94.4, "PW6B95-D3(BJ)": -88.4, "PBE0-D3(BJ)": -83.4, "r²SCAN-D4": -88.6, "range": "11.0 kJ/mol, 12% of their mean size", "signs": "agree"}, "entropy_at_298_K_J_mol_K": -168.6, "parting": ["Hf–F 1.94 Å, order 0.88", "Si–N 1.79 Å, order 0.87"], "forming": ["Hf–N 2.41 Å, order 0.35", "Si–F 2.94 Å, order 0.03"], "charge_on_the_first_reactants_atoms_e": -0.25}]}], "rates": {"caution": "Some of these results are doubtful; see the notes after them.", "no_saddle": "The methods enter only by the reaction's free energy, so their agreement says nothing of the rate's error.", "°C": [100, 200, 300, 400], "log10_rate_constant_cm3_per_molecule_and_s": {"ωB97M-V": [-12.8, -12.0, -11.6, -11.2], "PW6B95-D3(BJ)": [-12.2, -11.6, -11.2, -11.0], "PBE0-D3(BJ)": [-12.7, -12.0, -11.5, -11.2], "r²SCAN-D4": [-12.6, -11.9, -11.5, -11.2], "CCSD(T)": [-11.7, -11.2, -10.9, -10.7], "range": [1.1, 0.8, 0.7, 0.5]}, "ωB97M-V_log10_chance_per_collision": [-3.2, -2.5, -2.1, -1.8], "ωB97M-V_limited_at_300_°C_by": "the products' parting, so this is only a ceiling, and the need to line up can make the real rate far lower", "notes_on_the_results": {"caution": ["The other search's path has a saddle, whose enthalpy in ωB97M-V is -7 kJ/mol over the free reactants, and gives a log10 rate constant of -14.6 at 300 °C. The path here may go through as narrow a pass, whose entropy its ceiling leaves out, so the real rate may be as low as that."]}}, "doubts": ["Some of these results are doubtful; see the notes after them."], "notes_on_the_results": {"doubts": ["The other search's path has a saddle, whose enthalpy in ωB97M-V is -7 kJ/mol over the free reactants, and gives a log10 rate constant of -14.6 at 300 °C. The path here may go through as narrow a pass, whose entropy its ceiling leaves out, so the real rate may be as low as that."]}, "run_times": ["search over shapes, conformers and spins, with the learned potential OrbMol-v2, 4 runs (5 to 13 atoms): 13 to 35 s each on 4 vCPUs (AMD EPYC, Intel Xeon).", "ωB97X-D3(BJ) relaxations and vibrations, and single points in four functionals, in PySCF, 2 runs (5 to 13 atoms): 80 to 518 s each on 8 vCPUs (AMD EPYC).", "ωB97X-D3(BJ) relaxations and vibrations, and single points in four functionals, in PySCF, 2 runs (5 to 13 atoms): 30 to 245 s each on 4 vCPUs (AMD EPYC).", "search for a reaction's path, with the learned potential OrbMol-v2, 2 runs (18 atoms): 410 to 552 s each on 16 vCPUs (AMD EPYC, Intel Xeon).", "ωB97X-D3(BJ) saddle search and vibrations, and single points in four functionals, in PySCF (18 atoms): 621 s on 16 vCPUs (AMD EPYC).", "ωB97X-D3(BJ) relaxation of a complex, its vibrations, and single points in four functionals, in PySCF, 2 runs (18 atoms): 975 to 1,208 s each on 16 vCPUs (AMD EPYC).", "CCSD(T) in a triple-zeta basis, and MP2 in that and a quadruple-zeta one, in PySCF (18 atoms): 4,220 s on 32 vCPUs (AMD EPYC).", "ωB97X-D3(BJ) single points along a path, in PySCF (18 atoms): 272 s on 16 vCPUs (AMD EPYC).", "CCSD(T) in a triple-zeta basis, and MP2 in that and a quadruple-zeta one, in PySCF, 2 runs (5 to 13 atoms): 209 to 349 s each on 8 vCPUs (AMD EPYC).", "CCSD(T) in a triple-zeta basis, and MP2 in that and a quadruple-zeta one, in PySCF (13 atoms): 3,194 s on 16 vCPUs (AMD EPYC).", "CCSD(T) in a triple-zeta basis, and MP2 in that and a quadruple-zeta one, in PySCF (5 atoms): 18 s on 4 vCPUs (AMD EPYC)."]}